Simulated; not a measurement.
{"series": "Reactions of OsO4 in the gas: addition at Os–O", "what_changes": "the other molecule", "about": "These values are gathered from the members' own records, and the series may have further members that aren't given here. A pair of members is compared in the methods that have both. The methods disagree on it if two put it in opposite orders, each by more than any stated margin, and it's otherwise too close to tell if one is within that margin. Signs are counted likewise. A percentage is null where the mean size is within the margin. Agreement between methods doesn't show that they're right.", "quantities": [{"quantity": "the reaction's enthalpy at 298 K, in kJ/mol", "methods_and_checks": ["Single points in def2-TZVPD in PySCF, on ωB97X-D3(BJ) structures (or in a few cases ωB97X-V's) that the learned potential OrbMol-v2 proposed, with harmonic thermal terms. Each is one reaction of free molecules in the gas, which was listed by rule, and the pair may react faster in another way. Against measurements on small molecules, ωB97M-V missed three of our five marks. Its reaction enthalpies are off by 7 kJ/mol on average (8%) in 27 cases with no transition metal, which passed, and by 20 (24%) in 14 with one, which missed. Its 16 rates of abstraction are off threefold on average, which passed. Its 12 other rates are off twentyfold, and their changes between like cases by 106%, which missed. The worst are its only two of transition metals: Ti(NMe2)4 with NH3 is ten million times too slow, for no known reason, and Fe(CO)4 with H2, which changes spin, 20,000 times too fast. Its 20 activation energies are off by 7 kJ/mol (42%), which missed. In that order CCSD(T), which lacks that Ti case, is off by 6%, 16%, elevenfold, eightfold and 21%. Four more cases have no calculated rate. Nearly all the rates are of silanes and germanes, and none is of Mo, W, Ru, Rh or Ir, nor of an exchange between centres, a silylation, an addition to an oxo or a transfer of O."], "members": [{"member": "OsO4 + BCl3 → OsO3(BCl2O)Cl", "ωB97M-V": 27.1, "PW6B95-D3(BJ)": 22.3, "PBE0-D3(BJ)": 25.4, "r²SCAN-D4": 18.4}, {"member": "OsO4 + BH3 → OsH(O)3(BH2O)", "ωB97M-V": -76.1, "PW6B95-D3(BJ)": -75.9, "PBE0-D3(BJ)": -76.7, "r²SCAN-D4": -70.8}, {"member": "OsO4 + CH3OH → OsO3(CH3O)(OH)", "note": "Its own record has doubts.", "ωB97M-V": 62.1, "PW6B95-D3(BJ)": 59.5, "PBE0-D3(BJ)": 57.7, "r²SCAN-D4": 44.0}, {"member": "OsO4 + H2 → OsH(O)3(OH)", "note": "Its own record has doubts.", "ωB97M-V": 55.2, "PW6B95-D3(BJ)": 62.8, "PBE0-D3(BJ)": 55.9, "r²SCAN-D4": 71.6}, {"member": "OsO4 + H2O → OsO3(OH)2", "note": "Its own record has doubts.", "ωB97M-V": 76.4, "PW6B95-D3(BJ)": 74.0, "PBE0-D3(BJ)": 72.0, "r²SCAN-D4": 59.8}, {"member": "OsO4 + H2S → OsO3(OH)(SH)", "note": "Its own record has doubts.", "ωB97M-V": 54.0, "PW6B95-D3(BJ)": 46.0, "PBE0-D3(BJ)": 42.3, "r²SCAN-D4": 42.0}, {"member": "OsO4 + HBr → OsO3(OH)Br", "note": "Its own record has doubts.", "ωB97M-V": 52.0, "PW6B95-D3(BJ)": 46.2, "PBE0-D3(BJ)": 42.7, "r²SCAN-D4": 40.5}, {"member": "OsO4 + HCl → OsO3(OH)Cl", "note": "Its own record has doubts.", "ωB97M-V": 60.6, "PW6B95-D3(BJ)": 56.8, "PBE0-D3(BJ)": 53.3, "r²SCAN-D4": 48.6}, {"member": "OsO4 + HF → OsO3(OH)F", "note": "Its own record has doubts.", "ωB97M-V": 54.3, "PW6B95-D3(BJ)": 56.2, "PBE0-D3(BJ)": 56.0, "r²SCAN-D4": 40.6}, {"member": "OsO4 + HI → OsO3(OH)I", "note": "Its own record has doubts.", "ωB97M-V": 48.4, "PW6B95-D3(BJ)": 39.4, "PBE0-D3(BJ)": 36.2, "r²SCAN-D4": 37.4}, {"member": "OsO4 + N2H4 → OsO3(NH2NH)(OH)", "note": "Its own record has doubts.", "ωB97M-V": 53.4, "PW6B95-D3(BJ)": 43.0, "PBE0-D3(BJ)": 38.5, "r²SCAN-D4": 28.2}, {"member": "OsO4 + NH3 → OsO3(NH2)(OH)", "note": "Its own record has doubts.", "ωB97M-V": 73.8, "PW6B95-D3(BJ)": 73.6, "PBE0-D3(BJ)": 70.2, "r²SCAN-D4": 68.9}, {"member": "OsO4 + SiH2Cl2 → OsO3(SiH2ClO)Cl", "note": "Its own record has doubts.", "ωB97M-V": 62.0, "PW6B95-D3(BJ)": 53.2, "PBE0-D3(BJ)": 57.0, "r²SCAN-D4": 49.2}, {"member": "OsO4 + SiH4 → OsH(O)3(SiH3O)", "note": "Its own record has doubts.", "ωB97M-V": -15.9, "PW6B95-D3(BJ)": -10.2, "PBE0-D3(BJ)": -9.6, "r²SCAN-D4": -4.2}, {"member": "OsO4 + SiH4 → OsO3(SiH3)(OH)", "note": "Its own record has doubts.", "ωB97M-V": 7.2, "PW6B95-D3(BJ)": 13.5, "PBE0-D3(BJ)": 12.1, "r²SCAN-D4": 32.9}], "agreement": {"margin": 4.0, "all methods": {"on_each_member's_sign": {"agree": 15, "disagree": 0}, "on_each_pair's_order": {"agree": 76, "disagree": 9, "too_close_to_tell": 20}}, "PW6B95-D3(BJ) against ωB97M-V": {"on_each_member's_sign": {"agree": 15, "disagree": 0}, "on_each_pair's_order": {"agree": 83, "disagree": 2, "too_close_to_tell": 20}, "mean_difference": -2.27, "mean_absolute_difference_as_percent_of_the_mean_size": 10.0, "mean_absolute_difference_in_changes_between_members_as_percent_of_their_mean_size": 17.4}, "PBE0-D3(BJ) against ωB97M-V": {"on_each_member's_sign": {"agree": 15, "disagree": 0}, "on_each_pair's_order": {"agree": 83, "disagree": 0, "too_close_to_tell": 22}, "mean_difference": -4.1, "mean_absolute_difference_as_percent_of_the_mean_size": 11.4, "mean_absolute_difference_in_changes_between_members_as_percent_of_their_mean_size": 18.7}, "r²SCAN-D4 against ωB97M-V": {"on_each_member's_sign": {"agree": 15, "disagree": 0}, "on_each_pair's_order": {"agree": 78, "disagree": 7, "too_close_to_tell": 20}, "mean_difference": -5.83, "mean_absolute_difference_as_percent_of_the_mean_size": 26.4, "mean_absolute_difference_in_changes_between_members_as_percent_of_their_mean_size": 39.4}}}, {"quantity": "the enthalpy of the fastest path's highest saddle over the free reactants at 298 K, in kJ/mol", "methods_and_checks": ["Single points in def2-TZVPD in PySCF, on ωB97X-D3(BJ) structures (or in a few cases ωB97X-V's) that the learned potential OrbMol-v2 proposed, with harmonic thermal terms. Each is one reaction of free molecules in the gas, which was listed by rule, and the pair may react faster in another way. Against measurements on small molecules, ωB97M-V missed three of our five marks. Its reaction enthalpies are off by 7 kJ/mol on average (8%) in 27 cases with no transition metal, which passed, and by 20 (24%) in 14 with one, which missed. Its 16 rates of abstraction are off threefold on average, which passed. Its 12 other rates are off twentyfold, and their changes between like cases by 106%, which missed. The worst are its only two of transition metals: Ti(NMe2)4 with NH3 is ten million times too slow, for no known reason, and Fe(CO)4 with H2, which changes spin, 20,000 times too fast. Its 20 activation energies are off by 7 kJ/mol (42%), which missed. In that order CCSD(T), which lacks that Ti case, is off by 6%, 16%, elevenfold, eightfold and 21%. Four more cases have no calculated rate. Nearly all the rates are of silanes and germanes, and none is of Mo, W, Ru, Rh or Ir, nor of an exchange between centres, a silylation, an addition to an oxo or a transfer of O."], "members": [{"member": "OsO4 + CH3OH → OsO3(CH3O)(OH)", "note": "Its own record has doubts.", "ωB97M-V": 99.3, "PW6B95-D3(BJ)": 97.5, "PBE0-D3(BJ)": 90.8, "r²SCAN-D4": 77.1}, {"member": "OsO4 + H2 → OsH(O)3(OH)", "note": "Its own record has doubts.", "ωB97M-V": 229.7, "PW6B95-D3(BJ)": 227.4, "PBE0-D3(BJ)": 214.1, "r²SCAN-D4": 214.6}, {"member": "OsO4 + H2O → OsO3(OH)2", "note": "Its own record has doubts.", "ωB97M-V": 112.0, "PW6B95-D3(BJ)": 112.2, "PBE0-D3(BJ)": 105.4, "r²SCAN-D4": 93.4}, {"member": "OsO4 + H2S → OsO3(OH)(SH)", "note": "Its own record has doubts.", "ωB97M-V": 122.4, "PW6B95-D3(BJ)": 111.9, "PBE0-D3(BJ)": 99.7, "r²SCAN-D4": 91.4}, {"member": "OsO4 + HBr → OsO3(OH)Br", "note": "Its own record has doubts.", "ωB97M-V": 86.2, "PW6B95-D3(BJ)": 79.3, "PBE0-D3(BJ)": 69.6, "r²SCAN-D4": 60.5}, {"member": "OsO4 + HCl → OsO3(OH)Cl", "note": "Its own record has doubts.", "ωB97M-V": 91.4, "PW6B95-D3(BJ)": 87.5, "PBE0-D3(BJ)": 78.2, "r²SCAN-D4": 68.4}, {"member": "OsO4 + HF → OsO3(OH)F", "note": "Its own record has doubts.", "ωB97M-V": 84.0, "PW6B95-D3(BJ)": 86.1, "PBE0-D3(BJ)": 82.1, "r²SCAN-D4": 66.6}, {"member": "OsO4 + HI → OsO3(OH)I", "note": "Its own record has doubts.", "ωB97M-V": 91.8, "PW6B95-D3(BJ)": 79.0, "PBE0-D3(BJ)": 69.0, "r²SCAN-D4": 60.3}, {"member": "OsO4 + N2H4 → OsO3(NH2NH)(OH)", "note": "Its own record has doubts.", "ωB97M-V": 106.7, "PW6B95-D3(BJ)": 96.4, "PBE0-D3(BJ)": 85.6, "r²SCAN-D4": 71.2}, {"member": "OsO4 + NH3 → OsO3(NH2)(OH)", "note": "Its own record has doubts.", "ωB97M-V": 124.8, "PW6B95-D3(BJ)": 123.2, "PBE0-D3(BJ)": 113.1, "r²SCAN-D4": 107.1}, {"member": "OsO4 + SiH2Cl2 → OsO3(SiH2ClO)Cl", "note": "Its own record has doubts.", "ωB97M-V": 107.6, "PW6B95-D3(BJ)": 99.5, "PBE0-D3(BJ)": 101.6, "r²SCAN-D4": 95.6}, {"member": "OsO4 + SiH4 → OsH(O)3(SiH3O)", "note": "Its own record has doubts.", "ωB97M-V": 137.3, "PW6B95-D3(BJ)": 127.5, "PBE0-D3(BJ)": 125.7, "r²SCAN-D4": 124.5}], "agreement": {"margin": 4.0, "all methods": {"on_each_member's_sign": {"agree": 12, "disagree": 0}, "on_each_pair's_order": {"agree": 52, "disagree": 4, "too_close_to_tell": 10}}, "PW6B95-D3(BJ) against ωB97M-V": {"on_each_member's_sign": {"agree": 12, "disagree": 0}, "on_each_pair's_order": {"agree": 56, "disagree": 1, "too_close_to_tell": 9}, "mean_difference": -5.47, "mean_absolute_difference_as_percent_of_the_mean_size": 5.0, "mean_absolute_difference_in_changes_between_members_as_percent_of_their_mean_size": 15.3}, "PBE0-D3(BJ) against ωB97M-V": {"on_each_member's_sign": {"agree": 12, "disagree": 0}, "on_each_pair's_order": {"agree": 54, "disagree": 3, "too_close_to_tell": 9}, "mean_difference": -13.2, "mean_absolute_difference_as_percent_of_the_mean_size": 11.4, "mean_absolute_difference_in_changes_between_members_as_percent_of_their_mean_size": 21.5}, "r²SCAN-D4 against ωB97M-V": {"on_each_member's_sign": {"agree": 12, "disagree": 0}, "on_each_pair's_order": {"agree": 54, "disagree": 3, "too_close_to_tell": 9}, "mean_difference": -21.9, "mean_absolute_difference_as_percent_of_the_mean_size": 18.8, "mean_absolute_difference_in_changes_between_members_as_percent_of_their_mean_size": 24.1}}}]}